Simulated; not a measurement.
{"material": "amorphous As₉Si₇Se₈₄", "family": "chalcogenide glasses", "design": {"Ge": 0, "As": 9, "Sb": 0, "Si": 7, "Ga": 0, "chalcogens": {"Se": 100}}, "nominal_atomic_percent": {"As": 9, "Si": 7, "Se": 84.0}, "method": "One small cell of this glass, which a learned potential quenched from the melt. r²SCAN-D3 in the DFT code relaxed the atoms without spin, in a cell whose volume the potential had set, and HSE06 was run on the result. A gap lies between a cell's highest filled and lowest empty levels at Γ. The gap without tail states leaves about four orbitals per hundred atoms out of each band. The formation energy is from the elements' crystals, with no correction. The quench is many orders of magnitude faster than any real melt's, and the glass has no hydrogen or pores, so a deposited film may be denser or lighter. This composition may crystallise or unmix when it is really melted. In tests r²SCAN-D3 lowered the potential's resting cells by 20 to 75 meV/atom, so the potential's structures are approximate.", "check_against_measurements": "None of these values has been checked against measurements.", "atoms_in_the_cell": {"As": 8, "Se": 68, "Si": 5}, "shows_crystalline_order": false, "formation_energy_ev_per_atom": -0.024, "r2scan_gap_ev": 0.727, "r2scan_gap_without_tail_states_ev": 1.757, "hse06_gap_ev": 1.221, "hse06_gap_without_tail_states_ev": 2.355, "relaxation": {"converged": true, "steps": 46, "energy_change_ev": -5.794, "largest_force_left_ev_per_angstrom": 0.051}, "structure_from_the_learned_potential": {"cubic_cell_side_angstrom": 13.707, "positions_angstrom": {"As": [[13.644, 5.065, 11.878], [3.418, 2.644, 1.478], [6.403, 8.615, 0.784], [3.498, 6.29, 1.536], [8.263, 5.0, 11.815], [9.74, 3.481, 2.931], [11.69, 1.299, 4.612], [2.65, 1.228, 9.976]], "Se": [[11.499, 2.471, 13.199], [3.982, 0.193, 8.228], [10.692, 7.094, 3.121], [7.011, 7.768, 6.55], [11.23, 13.292, 2.962], [11.518, 5.742, 10.961], [2.907, 6.837, 10.652], [1.213, 0.37, 3.106], [8.275, 12.074, 3.739], [10.918, 2.176, 8.229], [9.378, 1.959, 4.767], [3.054, 11.95, 0.298], [9.347, 5.518, 4.233], [11.579, 6.964, 7.576], [12.723, 10.396, 8.219], [5.882, 13.331, 9.506], [12.518, 4.98, 6.721], [9.24, 6.087, 0.057], [3.625, 4.813, 4.715], [11.147, 13.546, 7.93], [6.841, 8.604, 3.179], [6.362, 1.578, 3.037], [3.661, 3.473, 12.932], [13.438, 5.111, 0.846], [4.92, 0.729, 1.343], [7.421, 3.023, 12.945], [2.837, 11.75, 5.671], [6.063, 6.07, 11.757], [9.837, 9.915, 1.046], [10.873, 7.308, 12.569], [1.311, 1.536, 1.056], [7.204, 2.404, 8.071], [1.413, 1.212, 6.505], [3.989, 8.498, 0.734], [10.242, 8.989, 4.485], [6.042, 11.922, 4.533], [1.581, 12.901, 10.732], [0.901, 7.082, 1.096], [2.129, 9.075, 10.594], [7.194, 9.641, 7.947], [13.151, 12.081, 0.291], [0.81, 12.639, 6.514], [3.546, 6.972, 3.876], [7.658, 4.252, 6.681], [7.315, 6.062, 8.148], [10.666, 0.36, 12.494], [2.23, 10.455, 3.803], [13.197, 8.511, 6.861], [5.222, 13.627, 11.752], [1.413, 4.066, 4.315], [4.19, 10.175, 10.831], [8.633, 10.742, 11.383], [8.895, 12.803, 7.904], [13.178, 2.709, 11.546], [1.19, 5.601, 9.685], [9.194, 10.597, 7.152], [11.75, 9.314, 10.085], [10.945, 11.211, 11.258], [12.121, 3.204, 3.172], [13.591, 10.547, 3.699], [0.267, 5.949, 5.16], [1.192, 10.522, 0.096], [5.646, 0.496, 4.991], [8.784, 13.591, 0.158], [9.018, 2.422, 9.585], [6.297, 11.032, 0.534], [0.745, 1.941, 8.631], [5.86, 5.266, 1.734]], "Si": [[8.701, 9.912, 3.048], [5.686, 4.47, 13.34], [3.463, 12.149, 11.765], [13.321, 12.518, 2.541], [8.45, 11.314, 13.601]]}}, "structure_relaxed_by_dft": {"cubic_cell_side_angstrom": 13.707, "positions_angstrom": {"As": [[13.119, 4.931, 12.054], [3.558, 2.548, 1.822], [6.559, 8.43, 0.514], [3.682, 6.503, 1.931], [8.163, 4.565, 11.963], [9.658, 3.703, 2.845], [11.677, 1.428, 4.391], [1.94, 0.995, 10.679]], "Se": [[11.145, 2.012, 13.496], [3.943, 1.943, 9.618], [11.363, 7.121, 3.048], [6.521, 8.206, 6.708], [11.319, 13.155, 3.01], [11.284, 5.508, 10.627], [2.461, 6.532, 11.974], [0.954, 0.778, 3.484], [8.441, 11.807, 3.498], [10.088, 2.063, 8.593], [9.319, 2.09, 4.635], [3.201, 11.752, 13.222], [9.724, 5.729, 4.18], [11.769, 6.579, 6.905], [12.91, 9.77, 8.381], [4.878, 0.073, 8.64], [12.952, 4.822, 6.077], [9.269, 5.783, 0.032], [3.651, 5.799, 5.534], [10.702, 13.539, 8.39], [7.282, 8.41, 2.848], [6.346, 1.08, 3.153], [3.436, 3.551, 13.325], [0.037, 5.666, 1.52], [4.872, 0.584, 1.403], [7.174, 2.823, 13.314], [2.185, 11.663, 6.482], [5.998, 5.687, 11.682], [10.146, 9.851, 0.684], [10.383, 7.095, 12.113], [1.279, 1.909, 1.427], [6.725, 3.028, 7.619], [1.05, 1.564, 7.013], [4.154, 8.578, 0.806], [10.661, 9.067, 4.222], [6.158, 11.243, 3.979], [1.861, 12.467, 9.816], [0.507, 7.883, 1.509], [1.879, 8.57, 10.997], [6.97, 10.067, 7.997], [13.349, 12.653, 0.312], [0.329, 13.094, 6.448], [3.939, 7.621, 4.042], [8.152, 4.777, 6.927], [7.775, 6.701, 8.158], [9.764, 0.714, 11.967], [2.675, 11.479, 4.193], [0.013, 7.744, 7.778], [5.642, 12.574, 10.529], [2.248, 4.448, 4.278], [3.932, 9.464, 10.154], [9.063, 11.012, 11.048], [9.653, 12.527, 6.49], [13.063, 2.502, 12.277], [1.356, 4.92, 10.615], [9.282, 10.454, 7.468], [12.301, 9.316, 10.696], [11.401, 11.368, 11.235], [12.014, 3.109, 2.694], [0.614, 10.668, 3.395], [0.266, 5.834, 4.079], [1.006, 10.879, 13.321], [5.714, 13.353, 4.917], [8.667, 13.467, 0.129], [7.934, 2.225, 9.504], [6.504, 10.831, 0.028], [0.209, 1.831, 9.176], [5.862, 5.376, 1.814]], "Si": [[9.092, 9.759, 2.722], [5.545, 4.392, 13.488], [3.609, 11.569, 10.977], [13.497, 12.669, 2.598], [8.689, 11.231, 13.286]]}}, "run_times": ["a learned potential's quench at 0.5 K/ps in LAMMPS, 4 melts to a run, 4 runs (400 atoms): 3,691 to 4,980 s each on 4 vCPUs (AMD EPYC, Intel Xeon).", "a learned potential's quench of 6 small cells in LAMMPS (81 atoms): 242 s on 4 vCPUs (AMD EPYC).", "r²SCAN-D3 relaxation, 6 runs (78 to 83 atoms): 701 to 1,202 s each on 16 vCPUs (Intel Xeon).", "r²SCAN-D3 single point, 6 runs (78 to 83 atoms): 10 to 21 s each on 16 vCPUs (AMD EPYC, Intel Xeon).", "HSE06 single point, 6 runs (78 to 83 atoms): 28 to 62 s each on 16 vCPUs (AMD EPYC, Intel Xeon)."]}